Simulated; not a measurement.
{"series": "Rh clusters on bare NiAl(110)", "what_changes": "the number of atoms", "about": "These values are gathered from the members' own records, and the series may have further members that aren't given here. A pair of members is compared in the methods that have both. The methods disagree on it if two put it in opposite orders, each by more than any stated margin, and it's otherwise too close to tell if one is within that margin. Signs are counted likewise. A percentage is null where the mean size is within the margin. Agreement between methods doesn't show that they're right.", "quantities": [{"quantity": "heaped less flat, for the whole cluster (positive if flat is lower), in eV", "methods_and_checks": ["Slab DFT in our DFT code, on the lowest flat and heaped clusters that a search with learned potentials and DFT found. Each semilocal method relaxed those, and any hybrid's or VASP's values are single points. A positive binding is a gain. One that breaks or much stretches a bond of the slab counts as reacted, and is used only where no other was found, or where most clusters react. A cluster is heaped if an atom sits on top of others, or stands over 1.2 Å above one and clearly further from the slab, so an upright one counts. Any other is called flat, and can be tilted, puckered or even three-dimensional. Either may be a saddle. This method missed our own marks against measurements. In r²SCAN+rVV10, dimers' binding on metals had a median error of 47% (0.09 eV; always guessing the measured median gives 34%), too strong in 6 of 14, with the right sign in 10 of 11 changes over 0.1 eV. Lone atoms' binding, nearly all on metals, had a median error of 26% (0.53 eV; always guessing the measured median gives 15%), too strong in 21 of 26, with the right sign in 48 of 62 changes over 0.1 eV. Whether the flat cluster of six is the lower gave the observed wetting in 50 of 59 pairs, and wrongly said 'wets' in 9 and 'does not wet' in 0, while guessing that metals alone are wetted gets 50. No nitride, silica or passivated face was among these. The search can miss a form's lowest cluster, and the slab, its mesh or a sheet's cell can be too small. A search of twice the effort from another seed, on 25 random pairs whose surface mostly stays intact, ended over 0.1 eV lower for 8 of 129 structures and as much higher for 1 (by at most 1.2 eV, or 11% of that one's binding against free atoms). It found 6 forms that the first hadn't, and missed 3. With a denser mesh (and a metal one layer thicker) or a wider sheet, the binding per atom of 12 clusters of four against free atoms moved by at most 0.09 eV (2%). Heaped less flat moved by at most 0.11 eV (10% of its mean size), but for one case whose new search missed the lowest heap, by 2.0 eV."], "members": [{"member": "2 atoms", "r²SCAN+rVV10": 2.89, "RPBE": 2.61}, {"member": "3 atoms", "r²SCAN+rVV10": 2.37, "RPBE": 2.04}, {"member": "4 atoms", "note": "Its own record lists doubts.", "r²SCAN+rVV10": 1.64, "RPBE": 1.35}, {"member": "5 atoms", "note": "Its own record lists doubts.", "r²SCAN+rVV10": 1.19, "RPBE": 1.14}, {"member": "6 atoms", "note": "Its own record lists doubts.", "r²SCAN+rVV10": 0.95, "RPBE": 0.96}], "agreement": {"margin": 0.05, "RPBE against r²SCAN+rVV10": {"on_each_member's_sign": {"agree": 5, "disagree": 0}, "on_each_pair's_order": {"agree": 10, "disagree": 0}, "mean_difference": -0.188, "mean_absolute_difference_as_percent_of_the_mean_size": 10.6, "mean_absolute_difference_in_changes_between_members_as_percent_of_their_mean_size": 18.2}}}, {"quantity": "binding of the last atom, against a lone adatom, in eV", "methods_and_checks": ["Slab DFT in our DFT code, on the lowest flat and heaped clusters that a search with learned potentials and DFT found. Each semilocal method relaxed those, and any hybrid's or VASP's values are single points. A positive binding is a gain. One that breaks or much stretches a bond of the slab counts as reacted, and is used only where no other was found, or where most clusters react. A cluster is heaped if an atom sits on top of others, or stands over 1.2 Å above one and clearly further from the slab, so an upright one counts. Any other is called flat, and can be tilted, puckered or even three-dimensional. Either may be a saddle. This method missed our own marks against measurements. In r²SCAN+rVV10, dimers' binding on metals had a median error of 47% (0.09 eV; always guessing the measured median gives 34%), too strong in 6 of 14, with the right sign in 10 of 11 changes over 0.1 eV. Lone atoms' binding, nearly all on metals, had a median error of 26% (0.53 eV; always guessing the measured median gives 15%), too strong in 21 of 26, with the right sign in 48 of 62 changes over 0.1 eV. Whether the flat cluster of six is the lower gave the observed wetting in 50 of 59 pairs, and wrongly said 'wets' in 9 and 'does not wet' in 0, while guessing that metals alone are wetted gets 50. No nitride, silica or passivated face was among these. The search can miss a form's lowest cluster, and the slab, its mesh or a sheet's cell can be too small. A search of twice the effort from another seed, on 25 random pairs whose surface mostly stays intact, ended over 0.1 eV lower for 8 of 129 structures and as much higher for 1 (by at most 1.2 eV, or 11% of that one's binding against free atoms). It found 6 forms that the first hadn't, and missed 3. With a denser mesh (and a metal one layer thicker) or a wider sheet, the binding per atom of 12 clusters of four against free atoms moved by at most 0.09 eV (2%). Heaped less flat moved by at most 0.11 eV (10% of its mean size), but for one case whose new search missed the lowest heap, by 2.0 eV."], "members": [{"member": "2 atoms", "r²SCAN+rVV10": 0.35, "RPBE": 0.27}, {"member": "3 atoms", "r²SCAN+rVV10": 0.59, "RPBE": 0.51}, {"member": "4 atoms", "note": "Its own record lists doubts.", "r²SCAN+rVV10": 0.4, "RPBE": 0.32}, {"member": "5 atoms", "note": "Its own record lists doubts.", "r²SCAN+rVV10": 0.7, "RPBE": 0.48}, {"member": "6 atoms", "note": "Its own record lists doubts.", "r²SCAN+rVV10": 0.82, "RPBE": 0.7}], "agreement": {"margin": 0.05, "RPBE against r²SCAN+rVV10": {"on_each_member's_sign": {"agree": 5, "disagree": 0}, "on_each_pair's_order": {"agree": 8, "disagree": 0, "too_close_to_tell": 2}, "mean_difference": -0.116, "mean_absolute_difference_as_percent_of_the_mean_size": 20.3, "mean_absolute_difference_in_changes_between_members_as_percent_of_their_mean_size": 25.8}}}, {"quantity": "energy per atom over the bulk metal, in eV", "methods_and_checks": ["Slab DFT in our DFT code, on the lowest flat and heaped clusters that a search with learned potentials and DFT found. Each semilocal method relaxed those, and any hybrid's or VASP's values are single points. A positive binding is a gain. One that breaks or much stretches a bond of the slab counts as reacted, and is used only where no other was found, or where most clusters react. A cluster is heaped if an atom sits on top of others, or stands over 1.2 Å above one and clearly further from the slab, so an upright one counts. Any other is called flat, and can be tilted, puckered or even three-dimensional. Either may be a saddle. This method missed our own marks against measurements. In r²SCAN+rVV10, dimers' binding on metals had a median error of 47% (0.09 eV; always guessing the measured median gives 34%), too strong in 6 of 14, with the right sign in 10 of 11 changes over 0.1 eV. Lone atoms' binding, nearly all on metals, had a median error of 26% (0.53 eV; always guessing the measured median gives 15%), too strong in 21 of 26, with the right sign in 48 of 62 changes over 0.1 eV. Whether the flat cluster of six is the lower gave the observed wetting in 50 of 59 pairs, and wrongly said 'wets' in 9 and 'does not wet' in 0, while guessing that metals alone are wetted gets 50. No nitride, silica or passivated face was among these. The search can miss a form's lowest cluster, and the slab, its mesh or a sheet's cell can be too small. A search of twice the effort from another seed, on 25 random pairs whose surface mostly stays intact, ended over 0.1 eV lower for 8 of 129 structures and as much higher for 1 (by at most 1.2 eV, or 11% of that one's binding against free atoms). It found 6 forms that the first hadn't, and missed 3. With a denser mesh (and a metal one layer thicker) or a wider sheet, the binding per atom of 12 clusters of four against free atoms moved by at most 0.09 eV (2%). Heaped less flat moved by at most 0.11 eV (10% of its mean size), but for one case whose new search missed the lowest heap, by 2.0 eV."], "members": [{"member": "2 atoms", "r²SCAN+rVV10": 1.01, "RPBE": 0.75}, {"member": "3 atoms", "r²SCAN+rVV10": 0.87, "RPBE": 0.62}, {"member": "4 atoms", "note": "Its own record lists doubts.", "r²SCAN+rVV10": 0.85, "RPBE": 0.61}, {"member": "5 atoms", "note": "Its own record lists doubts.", "r²SCAN+rVV10": 0.78, "RPBE": 0.57}, {"member": "6 atoms", "note": "Its own record lists doubts.", "r²SCAN+rVV10": 0.71, "RPBE": 0.5}], "agreement": {"margin": 0.04, "RPBE against r²SCAN+rVV10": {"on_each_member's_sign": {"agree": 5, "disagree": 0}, "on_each_pair's_order": {"agree": 8, "disagree": 0, "too_close_to_tell": 2}, "mean_difference": -0.234, "mean_absolute_difference_as_percent_of_the_mean_size": 27.7, "mean_absolute_difference_in_changes_between_members_as_percent_of_their_mean_size": 20.3}}}]}